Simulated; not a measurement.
{"material": "P-62m Pd₂Si(10-10) on Imm2 SrSi₆N₈(100)", "family": "metals on semiconductors and insulators", "design": {"substrate": "SrSi6N8", "film": "Pd2Si", "fit": 1}, "method": "One abrupt interface between two stoichiometric slabs in vacuum, at 0 K, with the film strained to the substrate. Indices are on the axes of each space group's standard setting. Each crystal was relaxed beforehand in r²SCAN+rVV10 in VASP. The learned potential PET-MAD ranked its faces and endings, and with D3 chose the arrangement, and but for magnetic metals and some other magnets set the film's thinning and inner displacements and each slab's far face, which DFT holds as they are. r²SCAN+rVV10 in our DFT code (PAW, 480 eV, dipole correction) relaxed up to 6 Å on each side of the interface, and the same atoms of each slab alone, for up to three pairs of endings. The values are those of the pair whose joined cell has the lowest energy in that DFT, once their unlike far faces are allowed for. The joined cells have the same atoms, and what one far face costs more than another is taken from single points of the same method, on slabs as wide as one repeat of the ending, which have those far faces, as the potential relaxed them, under the same top. Band edges are those of the unstrained bulk crystals in HSE06, plus any spin–orbit shift, lined up by the atoms' potentials in each slab's middle, and followed to the interface along any field there. The spin–orbit shifts of SrSi₆N₈ are from r²SCAN in VASP.", "check_against_measurements": {"summary": "The barriers were compared with published measurements on 249 pairs, whatever face was measured and with a pair's two barriers related by its measured gap, and were 0.45 eV off for electrons and 0.53 for holes (root mean square), with the largest misses on wide gaps. Their differences between two substrates under one metal beat predicting none, though for electrons only narrowly without the gaps of over 5 eV, but those between two metals on one substrate didn't: they were 0.44 eV off against 0.38, though 70% of those measured at 0.2 eV or more had the right sign. The works were compared with those of 62 pairs, mostly from liquid drops on ceramics or glass and then raised by 28% (the median by which the solid metals' calculated surface energies exceed their liquids' measured surface tensions), and were 0.76 J/m² too high on average, most of all on nitrides, SiC and diamond, and their differences were worse than predicting none (1.04 against 0.54 J/m²). The dipole is unchecked. Where two metals' barriers were calculated to differ by 0.65 eV or more, the measured difference was typically a third of that, so a ranking of metals is the calculation's, and may not hold in real contacts. The 25 electron barriers that were calculated at 0.6 eV or less, with 1.5 eV or more for holes, were 0.5 eV too low on average. About a fifth of the library was added after this comparison: most of its magnets, ordered alloys and semimetals, every crystal of over 24 atoms, and those with Pr, Nd or a noble gas. Eleven electron barriers with those metals, seven of them Cr's, were then 0.77 eV off, or 0.43 without Cr on BN, which was 2.2 eV too low. Three more were stopped unfinished.", "properties": {"electron barrier": {"bar": "missed, with an error in a change of substrate of 0.63 eV, against a bar of 0.40 and 1.31 for predicting no change", "least_change_taken_as_resolved": "0.65 eV"}, "hole barrier": {"bar": "missed, with an error in a change of substrate of 0.80 eV, against a bar of 0.40 and 1.71 for predicting no change", "least_change_taken_as_resolved": "0.8 eV"}}, "failed": {"a barrier's change between two metals on one substrate": "an error of 0.44 eV, against a bar of 0.40 and 0.38 for predicting no change", "work of separation": "an error in a change of 1.04 J/m², against a bar of 0.45 and 0.54 for predicting no change"}}, "known_limit": "Against measurements of liquid metals on crystals with a gap, this method's works of separation did worse than predicting no change. They are those of ideal, clean faces, and can be many times the measured ones, above all on diamond, SiC and nitrides. Our DFT code often warns that a k-mesh, which is shifted off Γ, lacks the crystal's symmetry. For 107 bulk crystals with that warning, the HSE06 gaps were within 0.1 eV of VASP's. Its effect on the slabs is untested.", "warnings": ["Nothing tests how far the two crystals would react in time, or whether this interface could be grown. Other faces, endings or oxygen contents can give very different values."], "caution": "Some of these results are doubtful; see the notes after them.", "substrate": {"formula": "SrSi6N8", "space_group": "Imm2", "lattice_lengths_A": [7.863, 9.268, 4.807], "face": "(100)", "cells_in_the_ending": 1, "outer_planes_before_relaxing": "N, Si₂N₂ at 0.8 Å, SrSi₂N₂ at 2.3 Å (the cut goes through a plane of Si₂N₃, and leaves it partly filled, with N)", "on_the_relaxed_bare_face": "each element's outermost atom lies at a depth of 0.0 Å for N, 0.8 Å for Si and 2.4 Å for Sr", "hse06_gap_eV": 4.44, "r2scan_rvv10_gap_without_spin_orbit_coupling_eV": 3.67, "spin_orbit_coupling_included": true, "bare_ionisation_energy_eV": 7.42, "bare_electron_affinity_eV": 2.98}, "film": {"formula": "Pd2Si", "space_group": "P-62m", "lattice_lengths_A": [6.466, 6.466, 3.492], "face": "(10-10)", "cells_in_the_ending": 1, "outer_planes_before_relaxing": "Pd₂Si, Pd at 1.5 Å, Si at 1.9 Å, Pd at 2.2 Å", "on_the_relaxed_bare_face": "each element's outermost atom lies at a depth of 0.0 Å for Pd and 0.0 Å for Si", "note": "The lattice lengths are the unstrained crystal's, and the bare levels the strained film's.", "bare_work_function_eV": 4.76}, "fit": "4 cells of Pd₂Si(10-10) on 2 of SrSi₆N₈(100), in 89.1 Å² and 258 atoms; the film is strained by +3.7% and −4.8% in the plane and +1.2% along its normal", "values": {"electron_barrier_eV": 2.06, "hole_barrier_eV": 2.38, "work_of_separation_J_per_m2": 2.08, "shortest_distance_across_A": 1.72, "interface_dipole_eV": -0.29}, "standard_errors": {}, "definitions": {"electron_barrier_eV": "The substrate's conduction edge less the Fermi level.", "hole_barrier_eV": "The Fermi level less the substrate's valence edge.", "work_of_separation_J_per_m2": "The energy to part the interface into two relaxed slabs, with the film still strained.", "shortest_distance_across_A": "The shortest distance between an atom of the substrate and one of the film.", "interface_dipole_eV": "How far joining raises the film's levels against the substrate's, from where a common vacuum level puts them."}, "search": ["the learned potential PET-MAD, with D3's dispersion, relaxed 48 placings of 3 pairs of endings, and has a work of separation of 2.25 J/m² for this one", "SrSi₆N₈ ends, before relaxing and in one cell of its face, in N, Si₂N₂ at 0.8 Å, SrSi₂N₂ at 2.3 Å (the cut goes through a plane of Si₂N₃, and leaves it partly filled, with N)", "Pd₂Si ends, before relaxing and in one cell of its face, in Pd₂Si, Pd at 1.5 Å, Si at 1.9 Å, Pd at 2.2 Å"], "other_endings": null, "bonding": "shortest distance across 1.72 Å (Si–N, the film's atom first); contacts within 1.17 times their covalent radii and 0.7 Å of both atoms' shortest: Si–N 3.4 per nm² at 1.72–1.79 Å, Pd–N 4.5 per nm² at 2.18–2.39 Å, Pd–Si 5.6 per nm² at 2.29–2.74 Å, Si–Sr 1.1 per nm² at 3.55 Å", "structure": {"cell_A": [[0.0, 9.268, 0.0], [-9.613, 0.0, 0.0], [0.0, 0.0, 50.4]], "symbols": "N Si Si N N Sr Si Si N N N N Si Si N N Si Si N N Sr Si Si N N N N Si Si N N Si Si N N Sr Si Si N N N N Si Si N N Si Si N N Sr Si Si N N N N Si Si N N Si Si N N Sr Si Si N N N N Si Si N N Si Si N N Sr Si Si N N N N Si Si N N Si Si N N Sr Si Si N N N N Si Si N N Si Si N N Sr Si Si N N N N Si Si N N Si Si N N Sr Si Si N N N N Si Si N N Si Si N N Sr Si Si N N N N Si Si N Pd Si Pd Pd Si Pd Pd Pd Si Pd Si Pd Pd Si Pd Pd Pd Si Pd Si Pd Pd Si Pd Pd Pd Si Pd Si Pd Pd Si Pd Pd Pd Si Pd Si Pd Pd Si Pd Pd Pd Si Pd Si Pd Pd Si Pd Pd Pd Si Pd Si Pd Pd Si Pd Pd Pd Si Pd Si Pd Pd Si Pd Pd Pd Si Pd Si Pd Pd Si Pd Pd Pd Si Pd Si Pd Pd Si Pd Pd Pd Si Pd Si Pd Pd Si Pd Pd Pd Si Pd Si Pd Pd Si Pd Pd Pd Si", "substrate_atoms": 150, "positions_from_the_learned_potential_A": [[-4.46, 4.64, 6.87], [-0.22, 3.32, 7.66], [-0.22, 5.95, 7.66], [-1.66, 2.55, 7.68], [-1.66, 6.73, 7.68], [-0.06, 9.26, 9.32], [-2.43, 5.91, 8.96], [-2.43, 3.36, 8.96], [-4.11, 6.42, 9.05], [-4.11, 2.85, 9.05], [-1.75, 6.45, 10.51], [-1.75, 2.81, 10.5], [-0.04, 6.13, 10.65], [-0.04, 3.14, 10.65], [-2.19, 9.27, 10.68], [-4.5, 4.63, 11.31], [-2.46, 7.76, 11.4], [-2.46, 1.51, 11.4], [-4.17, 7.45, 11.56], [-4.17, 1.81, 11.56], [-2.4, 4.63, 12.99], [-0.09, 1.18, 12.99], [-0.09, 8.09, 12.99], [-1.75, 1.7, 12.99], [-1.75, 7.57, 12.99], [-4.16, 1.83, 14.43], [-4.16, 7.44, 14.43], [-2.46, 1.49, 14.59], [-2.46, 7.78, 14.59], [-4.54, 4.63, 14.63], [-2.14, 0.0, 15.29], [-0.05, 3.15, 15.33], [-0.05, 6.12, 15.33], [-1.76, 2.81, 15.49], [-1.76, 6.46, 15.49], [-0.0, 0.0, 16.93], [-2.49, 5.81, 16.93], [-2.49, 3.46, 16.93], [-4.16, 6.34, 16.93], [-4.16, 2.93, 16.93], [-1.76, 6.46, 18.36], [-1.76, 2.81, 18.36], [-0.05, 6.12, 18.53], [-0.05, 3.15, 18.53], [-2.14, 0.0, 18.56], [-4.54, 4.63, 19.22], [-2.46, 7.78, 19.26], [-2.46, 1.49, 19.26], [-4.16, 7.44, 19.43], [-4.16, 1.83, 19.43], [-2.4, 4.63, 20.86], [-0.09, 1.18, 20.86], [-0.09, 8.09, 20.86], [-1.75, 1.7, 20.86], [-1.75, 7.57, 20.86], [-4.15, 1.83, 22.28], [-4.17, 7.46, 22.3], [-2.45, 1.49, 22.45], [-2.46, 7.77, 22.46], [-4.48, 4.66, 22.59], [-2.16, 9.26, 23.19], [-0.06, 3.15, 23.17], [-0.06, 6.14, 23.21], [-1.74, 2.79, 23.38], [-1.76, 6.45, 23.36], [-9.51, 9.26, 24.5], [-2.51, 5.82, 24.83], [-2.47, 3.42, 24.84], [-4.13, 6.5, 24.8], [-4.1, 2.79, 24.78], [-1.76, 6.37, 26.23], [-1.61, 2.75, 26.25], [-0.13, 6.08, 26.32], [-9.51, 3.05, 26.33], [-4.6, 4.68, 26.76], [-9.26, 4.64, 6.87], [-5.03, 3.32, 7.66], [-5.03, 5.95, 7.66], [-6.46, 2.55, 7.68], [-6.46, 6.73, 7.68], [-4.87, 9.26, 9.32], [-7.24, 5.91, 8.96], [-7.24, 3.36, 8.96], [-8.91, 6.42, 9.05], [-8.91, 2.85, 9.05], [-6.56, 6.45, 10.51], [-6.56, 2.81, 10.5], [-4.85, 6.13, 10.65], [-4.85, 3.14, 10.65], [-7.0, 9.27, 10.68], [-9.31, 4.63, 11.31], [-7.26, 7.76, 11.4], [-7.26, 1.51, 11.4], [-8.97, 7.45, 11.56], [-8.97, 1.81, 11.56], [-7.21, 4.63, 12.99], [-4.9, 1.18, 12.99], [-4.9, 8.09, 12.99], [-6.56, 1.7, 12.99], [-6.56, 7.57, 12.99], [-8.97, 1.83, 14.43], [-8.97, 7.44, 14.43], [-7.26, 1.49, 14.59], [-7.26, 7.78, 14.59], [-9.35, 4.63, 14.63], [-6.94, 0.0, 15.29], [-4.86, 3.15, 15.33], [-4.86, 6.12, 15.33], [-6.56, 2.81, 15.49], [-6.56, 6.46, 15.49], [-4.81, 0.0, 16.93], [-7.3, 5.81, 16.93], [-7.3, 3.46, 16.93], [-8.96, 6.34, 16.93], [-8.96, 2.93, 16.93], [-6.56, 6.46, 18.36], [-6.56, 2.81, 18.36], [-4.86, 6.12, 18.53], [-4.86, 3.15, 18.53], [-6.94, 0.0, 18.56], [-9.35, 4.63, 19.22], [-7.26, 7.78, 19.26], [-7.26, 1.49, 19.26], [-8.97, 7.44, 19.43], [-8.97, 1.83, 19.43], [-7.21, 4.63, 20.86], [-4.9, 1.18, 20.86], [-4.9, 8.09, 20.86], [-6.56, 1.7, 20.86], [-6.56, 7.57, 20.86], [-8.97, 1.83, 22.28], [-8.97, 7.46, 22.3], [-7.26, 1.51, 22.44], [-7.26, 7.79, 22.46], [-9.33, 4.65, 22.53], [-6.98, 0.02, 23.18], [-4.83, 3.15, 23.19], [-4.85, 6.16, 23.23], [-6.55, 2.86, 23.28], [-6.55, 6.5, 23.39], [-4.71, 0.05, 24.58], [-7.3, 5.86, 24.84], [-7.28, 3.44, 24.76], [-8.95, 6.45, 24.8], [-8.93, 2.84, 24.72], [-6.56, 6.59, 26.24], [-6.58, 2.63, 26.07], [-4.82, 6.39, 26.4], [-4.96, 3.04, 26.27], [-9.07, 4.6, 26.82], [-5.1, 1.62, 43.53], [-8.21, 7.94, 43.13], [-8.02, 1.17, 42.92], [-5.44, 3.63, 41.68], [-5.81, 1.01, 41.42], [-7.52, 8.6, 40.9], [-7.48, 1.68, 39.45], [-4.67, 2.06, 39.5], [-9.4, 9.1, 39.44], [-7.54, 8.59, 37.97], [-5.79, 1.01, 37.6], [-5.51, 3.59, 37.26], [-7.92, 1.27, 36.04], [-3.39, 3.33, 35.7], [-5.14, 1.63, 35.33], [-5.09, 3.98, 33.82], [-7.06, 9.03, 33.82], [-6.98, 2.16, 33.82], [-5.17, 1.61, 32.34], [-8.14, 8.01, 31.92], [-7.97, 1.24, 31.56], [-5.52, 3.45, 30.37], [-5.67, 0.9, 30.06], [-7.42, 8.75, 29.45], [-7.92, 1.87, 27.62], [-4.44, 1.88, 28.2], [-9.39, 0.11, 28.01], [-2.7, 8.58, 43.53], [-5.8, 5.63, 43.13], [-5.62, 8.12, 42.92], [-3.04, 1.31, 41.68], [-3.4, 7.96, 41.42], [-5.11, 6.28, 40.9], [-5.08, 8.63, 39.45], [-2.27, 9.01, 39.5], [-7.0, 6.78, 39.44], [-5.14, 6.27, 37.97], [-3.39, 7.96, 37.6], [-3.11, 1.27, 37.26], [-5.51, 8.23, 36.04], [-0.99, 1.01, 35.7], [-2.73, 8.59, 35.33], [-2.69, 1.66, 33.82], [-4.66, 6.71, 33.82], [-4.58, 9.11, 33.82], [-2.75, 8.52, 32.3], [-5.81, 5.62, 31.95], [-5.55, 8.2, 31.6], [-3.08, 1.25, 30.51], [-3.48, 8.01, 30.01], [-5.21, 6.22, 29.67], [-4.94, 8.35, 28.01], [-2.16, 9.22, 28.18], [-7.03, 6.92, 27.93], [-0.3, 6.26, 43.53], [-3.4, 3.31, 43.13], [-3.22, 5.81, 42.92], [-0.64, 8.26, 41.68], [-1.0, 5.64, 41.42], [-2.71, 3.97, 40.9], [-2.67, 6.32, 39.45], [-9.48, 6.7, 39.5], [-4.59, 4.46, 39.44], [-2.73, 3.95, 37.97], [-0.99, 5.65, 37.6], [-0.71, 8.23, 37.26], [-3.11, 5.91, 36.04], [-8.2, 7.96, 35.7], [-0.33, 6.27, 35.33], [-0.29, 8.61, 33.82], [-2.26, 4.39, 33.82], [-2.18, 6.8, 33.82], [-0.36, 6.31, 32.33], [-3.4, 3.3, 31.97], [-3.21, 5.82, 31.63], [-0.51, 8.47, 30.61], [-1.25, 6.02, 30.14], [-2.63, 3.89, 29.7], [-2.69, 6.51, 28.28], [-9.38, 7.11, 28.35], [-4.46, 4.37, 28.44], [-7.51, 3.94, 43.53], [-1.0, 0.99, 43.13], [-0.82, 3.49, 42.92], [-7.85, 5.95, 41.68], [-8.21, 3.33, 41.42], [-0.31, 1.65, 40.9], [-0.27, 4.0, 39.45], [-7.08, 4.38, 39.5], [-2.19, 2.14, 39.44], [-0.33, 1.63, 37.97], [-8.2, 3.33, 37.6], [-7.92, 5.91, 37.26], [-0.71, 3.59, 36.04], [-5.79, 5.64, 35.7], [-7.54, 3.95, 35.33], [-7.5, 6.3, 33.82], [-9.47, 2.07, 33.82], [-9.39, 4.48, 33.82], [-7.51, 3.93, 32.31], [-1.05, 1.16, 31.94], [-0.6, 3.66, 31.59], [-7.85, 6.07, 30.54], [-8.07, 3.22, 30.08], [-0.38, 1.78, 29.54], [-0.12, 4.42, 28.87], [-7.02, 4.46, 28.3], [-2.17, 2.31, 27.86]], "relaxed_positions_A": [[-4.46, 4.64, 6.87], [-0.22, 3.32, 7.66], [-0.22, 5.95, 7.66], [-1.66, 2.55, 7.68], [-1.66, 6.73, 7.68], [-0.06, 9.26, 9.32], [-2.43, 5.91, 8.96], [-2.43, 3.36, 8.96], [-4.11, 6.42, 9.05], [-4.11, 2.85, 9.05], [-1.75, 6.45, 10.51], [-1.75, 2.81, 10.5], [-0.04, 6.13, 10.65], [-0.04, 3.14, 10.65], [-2.19, 9.27, 10.68], [-4.5, 4.63, 11.31], [-2.46, 7.76, 11.4], [-2.46, 1.51, 11.4], [-4.17, 7.45, 11.56], [-4.17, 1.81, 11.56], [-2.4, 4.63, 12.99], [-0.09, 1.18, 12.99], [-0.09, 8.09, 12.99], [-1.75, 1.7, 12.99], [-1.75, 7.57, 12.99], [-4.16, 1.83, 14.43], [-4.16, 7.44, 14.43], [-2.46, 1.49, 14.59], [-2.46, 7.78, 14.59], [-4.54, 4.63, 14.63], [-2.14, 0.0, 15.29], [-0.05, 3.15, 15.33], [-0.05, 6.12, 15.33], [-1.76, 2.81, 15.49], [-1.76, 6.46, 15.49], [-0.0, 0.0, 16.93], [-2.49, 5.81, 16.93], [-2.49, 3.46, 16.93], [-4.16, 6.34, 16.93], [-4.16, 2.93, 16.93], [-1.76, 6.46, 18.36], [-1.76, 2.81, 18.36], [-0.05, 6.12, 18.53], [-0.05, 3.15, 18.53], [-2.14, 0.0, 18.56], [-4.54, 4.63, 19.22], [-2.46, 7.78, 19.26], [-2.46, 1.49, 19.26], [-4.16, 7.44, 19.43], [-4.16, 1.83, 19.43], [-2.4, 4.63, 20.86], [-0.09, 1.18, 20.86], [-0.09, 8.09, 20.86], [-1.75, 1.7, 20.86], [-1.75, 7.57, 20.86], [-4.15, 1.83, 22.27], [-4.16, 7.46, 22.29], [-2.45, 1.49, 22.47], [-2.45, 7.77, 22.47], [-4.47, 4.67, 22.57], [-2.15, 9.27, 23.19], [-0.06, 3.16, 23.17], [-0.05, 6.13, 23.21], [-1.74, 2.79, 23.38], [-1.76, 6.45, 23.36], [-9.51, 9.27, 24.56], [-2.51, 5.8, 24.82], [-2.47, 3.41, 24.85], [-4.12, 6.48, 24.81], [-4.1, 2.78, 24.76], [-1.74, 6.33, 26.21], [-1.61, 2.75, 26.26], [-0.09, 6.08, 26.36], [-9.5, 3.03, 26.37], [-4.66, 4.64, 26.76], [-9.26, 4.64, 6.87], [-5.03, 3.32, 7.66], [-5.03, 5.95, 7.66], [-6.46, 2.55, 7.68], [-6.46, 6.73, 7.68], [-4.87, 9.26, 9.32], [-7.24, 5.91, 8.96], [-7.24, 3.36, 8.96], [-8.91, 6.42, 9.05], [-8.91, 2.85, 9.05], [-6.56, 6.45, 10.51], [-6.56, 2.81, 10.5], [-4.85, 6.13, 10.65], [-4.85, 3.14, 10.65], [-7.0, 9.27, 10.68], [-9.31, 4.63, 11.31], [-7.26, 7.76, 11.4], [-7.26, 1.51, 11.4], [-8.97, 7.45, 11.56], [-8.97, 1.81, 11.56], [-7.21, 4.63, 12.99], [-4.9, 1.18, 12.99], [-4.9, 8.09, 12.99], [-6.56, 1.7, 12.99], [-6.56, 7.57, 12.99], [-8.97, 1.83, 14.43], [-8.97, 7.44, 14.43], [-7.26, 1.49, 14.59], [-7.26, 7.78, 14.59], [-9.35, 4.63, 14.63], [-6.94, 0.0, 15.29], [-4.86, 3.15, 15.33], [-4.86, 6.12, 15.33], [-6.56, 2.81, 15.49], [-6.56, 6.46, 15.49], [-4.81, 0.0, 16.93], [-7.3, 5.81, 16.93], [-7.3, 3.46, 16.93], [-8.96, 6.34, 16.93], [-8.96, 2.93, 16.93], [-6.56, 6.46, 18.36], [-6.56, 2.81, 18.36], [-4.86, 6.12, 18.53], [-4.86, 3.15, 18.53], [-6.94, 0.0, 18.56], [-9.35, 4.63, 19.22], [-7.26, 7.78, 19.26], [-7.26, 1.49, 19.26], [-8.97, 7.44, 19.43], [-8.97, 1.83, 19.43], [-7.21, 4.63, 20.86], [-4.9, 1.18, 20.86], [-4.9, 8.09, 20.86], [-6.56, 1.7, 20.86], [-6.56, 7.57, 20.86], [-8.97, 1.83, 22.27], [-8.97, 7.47, 22.3], [-7.26, 1.53, 22.45], [-7.25, 7.79, 22.47], [-9.35, 4.66, 22.48], [-6.97, 0.03, 23.19], [-4.83, 3.16, 23.19], [-4.85, 6.16, 23.24], [-6.55, 2.89, 23.26], [-6.55, 6.5, 23.39], [-4.77, 0.05, 24.66], [-7.29, 5.86, 24.85], [-7.29, 3.45, 24.75], [-8.94, 6.41, 24.8], [-8.95, 2.91, 24.72], [-6.53, 6.65, 26.21], [-6.58, 2.55, 26.0], [-4.8, 6.36, 26.43], [-4.97, 2.98, 26.28], [-9.03, 4.59, 26.9], [-5.14, 1.62, 43.59], [-8.24, 7.94, 43.19], [-8.06, 1.17, 42.98], [-5.48, 3.63, 41.74], [-5.84, 1.01, 41.48], [-7.55, 8.6, 40.96], [-7.51, 1.68, 39.51], [-4.7, 2.06, 39.56], [-9.43, 9.09, 39.5], [-7.57, 8.58, 38.03], [-5.82, 1.01, 37.66], [-5.54, 3.59, 37.32], [-7.95, 1.27, 36.1], [-3.42, 3.32, 35.76], [-5.17, 1.63, 35.39], [-5.12, 3.98, 33.88], [-7.1, 9.02, 33.88], [-7.02, 2.16, 33.88], [-5.2, 1.59, 32.38], [-8.18, 8.01, 31.99], [-8.08, 1.24, 31.62], [-5.62, 3.39, 30.38], [-5.57, 0.84, 30.1], [-7.39, 8.76, 29.51], [-7.89, 1.79, 27.57], [-4.45, 1.84, 28.22], [-9.36, 0.09, 28.1], [-2.73, 8.57, 43.59], [-5.83, 5.62, 43.19], [-5.65, 8.12, 42.98], [-3.07, 1.31, 41.74], [-3.43, 7.96, 41.48], [-5.14, 6.28, 40.96], [-5.11, 8.63, 39.51], [-2.3, 9.01, 39.56], [-7.03, 6.77, 39.5], [-5.17, 6.27, 38.03], [-3.42, 7.96, 37.66], [-3.14, 1.27, 37.32], [-5.54, 8.22, 36.1], [-1.02, 1.01, 35.76], [-2.77, 8.58, 35.39], [-2.72, 1.66, 33.88], [-4.69, 6.7, 33.88], [-4.61, 9.11, 33.88], [-2.78, 8.53, 32.34], [-5.81, 5.58, 32.0], [-5.58, 8.14, 31.65], [-3.05, 1.32, 30.58], [-3.46, 7.99, 30.05], [-5.17, 6.17, 29.69], [-4.96, 8.34, 28.09], [-2.15, 9.24, 28.26], [-7.0, 6.95, 27.92], [-0.33, 6.26, 43.59], [-3.43, 3.31, 43.19], [-3.25, 5.8, 42.98], [-0.67, 8.26, 41.74], [-1.03, 5.64, 41.48], [-2.74, 3.96, 40.96], [-2.7, 6.31, 39.51], [-9.51, 6.69, 39.56], [-4.62, 4.46, 39.5], [-2.76, 3.95, 38.03], [-1.02, 5.64, 37.66], [-0.74, 8.22, 37.32], [-3.14, 5.91, 36.1], [-8.23, 7.96, 35.76], [-0.36, 6.26, 35.39], [-0.32, 8.61, 33.88], [-2.29, 4.39, 33.88], [-2.21, 6.79, 33.88], [-0.4, 6.28, 32.35], [-3.45, 3.31, 32.04], [-3.23, 5.82, 31.71], [-0.5, 8.49, 30.62], [-1.35, 6.11, 30.16], [-2.74, 3.94, 29.72], [-2.71, 6.57, 28.18], [-9.35, 7.1, 28.38], [-4.6, 4.29, 28.44], [-7.54, 3.94, 43.59], [-1.03, 0.99, 43.19], [-0.85, 3.49, 42.98], [-7.88, 5.94, 41.74], [-8.24, 3.32, 41.48], [-0.34, 1.65, 40.96], [-0.3, 4.0, 39.51], [-7.11, 4.38, 39.56], [-2.22, 2.14, 39.5], [-0.36, 1.63, 38.03], [-8.23, 3.32, 37.66], [-7.95, 5.91, 37.32], [-0.74, 3.59, 36.1], [-5.82, 5.64, 35.76], [-7.57, 3.95, 35.39], [-7.53, 6.29, 33.88], [-9.5, 2.07, 33.88], [-9.42, 4.48, 33.88], [-7.56, 3.93, 32.36], [-1.05, 1.13, 32.0], [-0.69, 3.59, 31.64], [-7.79, 6.13, 30.6], [-8.13, 3.26, 30.13], [-0.39, 1.82, 29.5], [-0.2, 4.48, 28.96], [-7.11, 4.47, 28.32], [-2.22, 2.33, 27.88]], "largest_force_eV_per_A": 0.059}, "notes_on_the_results": {"warnings": ["SrSi₆N₈'s bare levels, and so the dipole, are those of its partly filled plane, and may be far from a real surface's. So may the line-up, where the crystals hardly bond.", "The comparison with measurements ranked the pairs of endings by their works of separation less the learned potential's costs of cutting their faces, and wasn't repeated with this ranking."], "why_null": "Values of other_endings that aren't known to be sound are left out."}, "run_times": ["structure search with the learned potential PET-MAD and D3 (258 atoms): 978 s on 16 vCPUs (AMD EPYC).", "r²SCAN+rVV10 potentials and edges of a bulk crystal in our DFT code (15 atoms): 15 s on 16 vCPUs (Intel Xeon).", "HSE06 band edges of a bulk crystal in our DFT code (15 atoms): 12 s on 16 vCPUs (AMD EPYC).", "r²SCAN+rVV10 relaxation of a slab in our DFT code, 7 runs (108 to 258 atoms): 148 to 1,863 s each on 16 vCPUs (AMD EPYC, Intel Xeon).", "r²SCAN+rVV10 single point of a slab in our DFT code, 3 runs (258 atoms): 473 to 697 s each on 60 vCPUs (AMD EPYC, Intel Xeon).", "r²SCAN+rVV10 single point of a slab in our DFT code, 4 runs (108 to 150 atoms): 123 to 272 s each on 16 vCPUs (AMD EPYC, Intel Xeon).", "r²SCAN+rVV10 single points of two or three slabs that differ in their far faces, for the ranking, in our DFT code, 2 runs (27 to 36 atoms): 172 to 324 s each on 16 vCPUs (Intel Xeon).", "HSE06 band edges of SrSi₆N₈, at listed points and over the zone, in our DFT code (15 atoms): 18 s on 16 vCPUs (AMD EPYC)."]}